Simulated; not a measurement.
{"material": "Cmc2₁ Mg₂PN₃(100) on P6₃/mmc Na₃P(0001)", "family": "junctions of semiconductors and insulators", "design": {"substrate": "Na3P", "film": "Mg2PN3", "fit": 1}, "method": "One abrupt interface between two stoichiometric slabs in vacuum, at 0 K, with the film strained to the substrate. Indices are on the axes of each space group's standard setting. Each crystal was relaxed beforehand in r²SCAN+rVV10 in VASP. The learned potential PET-MAD ranked its faces and endings, and with D3 chose the arrangement, and but for magnetic metals and some other magnets set the film's thinning and inner displacements and each slab's far face, which DFT holds as they are. r²SCAN+rVV10 in our DFT code (PAW, 480 eV, dipole correction) relaxed up to 6 Å on each side of the interface, and the same atoms of each slab alone, for up to three pairs of endings. The values are those of the pair with the highest work of separation less the cost of its two cuts, which is the potential's less what the bare slabs gain in DFT. Band edges are those of the unstrained bulk crystals in HSE06, plus any spin–orbit shift from r²SCAN in VASP, lined up by the atoms' potentials in each slab's middle, and followed to the interface along any field there.", "check_against_measurements": {"summary": "The valence offsets were compared with published measurements on 103 pairs, whatever face was measured, and the conduction offsets on 40, many of them derived from measured gaps. They were 0.91 and 0.93 eV off (root mean square). Half of the valence offsets were within 0.38 eV, but 19 missed by over 1 eV, and the worst by 3.9 eV. Sorted afterwards, those with a face that is said to be made neutral by a partly filled plane, or with a warning of a field, did no better than predicting no change, and those with a gap of over 6 eV were about 1.2 eV off. The work and the dipole are unchecked. About a fifth of the library was added after this comparison: most of its magnets, ordered alloys and semimetals, every crystal of over 24 atoms, and those with Pr, Nd or a noble gas.", "properties": {"valence offset": {"bar": "missed, with a mean error in a change of 0.92 eV, against a bar of 0.35 and 1.76 for predicting no change", "least_change_taken_as_resolved": "0.95 eV"}, "conduction offset": {"bar": "missed, with a mean error in a change of 0.70 eV, against a bar of 0.35 and 1.42 for predicting no change", "least_change_taken_as_resolved": "0.95 eV"}}}, "warnings": ["Nothing tests how far the two crystals would react in time, or whether this interface could be grown. Other faces, endings or oxygen contents can give very different values."], "caution": "Some of these results are doubtful; see the notes after them.", "substrate": {"formula": "Na3P", "space_group": "P6_3/mmc", "lattice_lengths_A": [4.899, 4.899, 8.735], "face": "(0001)", "cells_in_the_ending": 1, "outer_planes_before_relaxing": "Na, NaP at 1.5 Å, Na at 2.9 Å", "on_the_relaxed_bare_face": "each element's outermost atom lies at a depth of 0.0 Å for Na and 1.4 Å for P", "hse06_gap_eV": 1.16, "r2scan_rvv10_gap_without_spin_orbit_coupling_eV": 1.0, "spin_orbit_coupling_included": false, "bare_ionisation_energy_eV": 3.04, "bare_electron_affinity_eV": 1.88}, "film": {"formula": "Mg2PN3", "space_group": "Cmc2_1", "lattice_lengths_A": [9.699, 5.637, 4.687], "face": "(100)", "cells_in_the_ending": 1, "outer_planes_before_relaxing": "Mg₂N₂, P₂N₂ at 1.6 Å, Mg₂N₂ at 3.1 Å", "on_the_relaxed_bare_face": "each element's outermost atom lies at a depth of 0.0 Å for Mg, 0.1 Å for N and 1.4 Å for P", "note": "The lattice lengths are the unstrained crystal's, and the bare levels the strained film's.", "hse06_gap_eV": 5.15, "r2scan_rvv10_gap_without_spin_orbit_coupling_eV": 4.32, "spin_orbit_coupling_included": false, "bare_ionisation_energy_eV": 4.67, "bare_electron_affinity_eV": -0.48}, "fit": "3 cells of Mg₂PN₃(100) on 4 of Na₃P(0001), with [001] along [11-20], in 83.1 Å² and 240 atoms; the film is strained by +4.5% and +0.4% in the plane and −1.4% along its normal", "values": {"valence_offset_eV": -0.99, "conduction_offset_eV": 3.0, "work_of_separation_J_per_m2": 0.77, "shortest_distance_across_A": 2.21, "interface_dipole_eV": 0.64, "alignment": "straddling (type I), with the lower conduction edge in Na₃P and the higher valence edge in Na₃P"}, "standard_errors": {}, "definitions": {"valence_offset_eV": "The film's valence edge less the substrate's.", "conduction_offset_eV": "The film's conduction edge less the substrate's.", "work_of_separation_J_per_m2": "The energy to part the interface into two relaxed slabs, with the film still strained.", "shortest_distance_across_A": "The shortest distance between an atom of the substrate and one of the film.", "interface_dipole_eV": "How far joining raises the film's levels against the substrate's, from where a common vacuum level puts them."}, "search": ["the learned potential PET-MAD, with D3's dispersion, relaxed 32 placings, and has a work of separation of 0.85 J/m² for this one", "Na₃P ends, before relaxing and in one cell of its face, in Na, NaP at 1.5 Å, Na at 2.9 Å", "Mg₂PN₃ ends, before relaxing and in one cell of its face, in Mg₂N₂, P₂N₂ at 1.6 Å, Mg₂N₂ at 3.1 Å"], "other_endings": [], "bonding": "shortest distance across 2.21 Å (N–Na, the film's atom first); contacts within 1.17 times their covalent radii and 0.7 Å of both atoms' shortest: N–Na 7.2 per nm² at 2.21–2.43 Å, Mg–P 3.6 per nm² at 2.81–2.86 Å, Mg–Na 1.2 per nm² at 2.99 Å", "structure": {"cell_A": [[4.899, 0.0, 0.0], [0.0, 16.971, 0.0], [0.0, 0.0, 57.6]], "symbols": "Na Na P Na Na Na P Na Na Na P Na Na Na P Na Na Na P Na Na Na P Na Na Na P Na Na Na P Na Na Na P Na Na Na P Na Na Na P Na Na Na P Na Na Na P Na Na Na P Na Na Na P Na Na Na P Na Na Na P Na Na Na P Na Na Na P Na Na Na P Na Na Na P Na Na Na P Na Na Na P Na Na Na P Na Mg Mg N N P P N N N N Mg Mg Mg Mg N N P P N N N N Mg Mg Mg Mg N N P P N N N N Mg Mg Mg Mg N N P P N N N N Mg Mg Mg Mg N N P P N N N N Mg Mg Mg Mg N N P P N N N N Mg Mg Mg Mg N N P P N N N N Mg Mg Mg Mg N N P P N N N N Mg Mg Mg Mg N N P P N N N N Mg Mg Mg Mg N N P P N N N N Mg Mg Mg Mg N N P P N N N N Mg Mg Mg Mg N N P P N N N N Mg Mg", "substrate_atoms": 96, "positions_from_the_learned_potential_A": [[2.45, 1.42, 6.9], [0.0, 0.0, 8.39], [4.9, 2.83, 8.32], [2.44, 1.41, 9.83], [4.89, 2.83, 11.22], [0.0, 0.0, 12.7], [2.45, 1.41, 12.7], [0.0, 2.83, 14.17], [2.45, 1.41, 15.59], [0.0, 0.0, 17.06], [0.0, 2.83, 17.06], [2.45, 1.41, 18.54], [0.0, 2.83, 19.96], [0.0, 0.0, 21.43], [2.45, 1.41, 21.43], [0.0, 2.83, 22.9], [2.45, 1.41, 24.33], [0.0, 0.0, 25.8], [0.0, 2.83, 25.8], [2.4, 1.52, 27.03], [4.79, 2.88, 28.55], [0.1, 16.93, 29.66], [2.44, 1.61, 29.71], [4.6, 2.66, 31.31], [0.0, 5.66, 6.9], [2.45, 4.24, 8.39], [2.45, 7.07, 8.32], [4.89, 5.65, 9.83], [2.44, 7.07, 11.22], [2.45, 4.24, 12.7], [4.9, 5.66, 12.7], [2.45, 7.07, 14.17], [4.9, 5.66, 15.59], [2.45, 4.24, 17.06], [2.45, 7.07, 17.06], [4.9, 5.66, 18.54], [2.45, 7.07, 19.96], [2.45, 4.24, 21.43], [4.9, 5.66, 21.43], [2.45, 7.07, 22.9], [4.9, 5.66, 24.33], [2.45, 4.24, 25.8], [2.45, 7.07, 25.8], [4.85, 5.74, 27.35], [2.45, 7.16, 28.73], [2.21, 4.26, 29.85], [4.62, 5.48, 30.34], [2.12, 6.49, 31.55], [2.45, 9.9, 6.9], [0.0, 8.49, 8.39], [4.9, 11.31, 8.32], [2.44, 9.9, 9.83], [4.89, 11.31, 11.22], [0.0, 8.49, 12.7], [2.45, 9.9, 12.7], [0.0, 11.31, 14.17], [2.45, 9.9, 15.59], [0.0, 8.49, 17.06], [0.0, 11.31, 17.06], [2.45, 9.9, 18.54], [0.0, 11.31, 19.96], [0.0, 8.49, 21.43], [2.45, 9.9, 21.43], [0.0, 11.31, 22.9], [2.45, 9.9, 24.33], [0.0, 8.49, 25.8], [0.0, 11.31, 25.8], [2.3, 9.93, 27.32], [4.69, 10.59, 29.11], [4.58, 8.28, 31.1], [2.18, 9.41, 30.3], [1.83, 11.81, 31.36], [0.0, 14.15, 6.9], [2.45, 12.73, 8.39], [2.45, 15.56, 8.32], [4.89, 14.14, 9.83], [2.44, 15.56, 11.22], [2.45, 12.73, 12.7], [4.9, 14.14, 12.7], [2.45, 15.56, 14.17], [4.9, 14.14, 15.59], [2.45, 12.73, 17.06], [2.45, 15.56, 17.06], [4.9, 14.14, 18.54], [2.45, 15.56, 19.96], [2.45, 12.73, 21.43], [4.9, 14.14, 21.43], [2.45, 15.56, 22.9], [4.9, 14.14, 24.33], [2.45, 12.73, 25.8], [2.45, 15.56, 25.8], [0.32, 13.76, 27.64], [2.62, 15.81, 28.48], [4.05, 13.82, 31.28], [1.53, 14.4, 30.49], [2.22, 16.88, 31.59], [4.54, 8.04, 50.7], [2.09, 6.23, 50.7], [1.7, 8.22, 50.62], [4.15, 6.05, 50.62], [4.51, 5.24, 49.27], [2.06, 9.03, 49.27], [1.32, 4.92, 49.26], [3.77, 9.35, 49.26], [4.16, 6.02, 47.89], [1.71, 8.24, 47.89], [2.03, 6.19, 47.67], [4.48, 8.08, 47.67], [4.48, 5.25, 46.02], [2.03, 9.02, 46.02], [1.71, 5.39, 45.8], [4.15, 8.87, 45.8], [4.51, 8.05, 44.46], [2.06, 6.22, 44.46], [1.31, 7.75, 44.46], [3.76, 6.52, 44.46], [4.15, 8.87, 43.11], [1.7, 5.4, 43.11], [2.03, 9.01, 42.89], [4.48, 5.25, 42.9], [4.48, 8.08, 41.23], [2.03, 6.19, 41.24], [1.71, 8.22, 41.02], [4.15, 6.04, 41.02], [4.51, 5.22, 39.67], [2.06, 9.04, 39.67], [1.31, 4.92, 39.68], [3.76, 9.34, 39.67], [4.15, 6.04, 38.33], [1.7, 8.22, 38.33], [2.04, 6.19, 38.11], [4.49, 8.06, 38.1], [4.49, 5.26, 36.4], [2.03, 8.95, 36.38], [1.74, 5.44, 36.22], [4.19, 8.78, 36.18], [4.54, 8.0, 34.78], [2.1, 6.18, 34.8], [1.36, 7.73, 34.73], [3.81, 6.46, 34.76], [4.16, 8.82, 33.45], [1.74, 5.31, 33.5], [2.11, 9.11, 33.12], [4.57, 5.18, 33.13], [4.54, 2.39, 50.7], [2.09, 0.57, 50.7], [1.7, 2.56, 50.62], [4.15, 0.39, 50.62], [4.51, 16.55, 49.27], [2.06, 3.37, 49.27], [1.32, 16.23, 49.26], [3.77, 3.69, 49.26], [4.16, 0.37, 47.89], [1.71, 2.58, 47.89], [2.03, 0.53, 47.67], [4.48, 2.42, 47.67], [4.48, 16.56, 46.02], [2.03, 3.36, 46.02], [1.71, 16.71, 45.8], [4.15, 3.21, 45.8], [4.51, 2.39, 44.46], [2.06, 0.56, 44.46], [1.31, 2.09, 44.46], [3.76, 0.86, 44.46], [4.15, 3.21, 43.11], [1.7, 16.71, 43.11], [2.03, 3.36, 42.89], [4.48, 16.56, 42.9], [4.48, 2.42, 41.23], [2.03, 0.53, 41.24], [1.71, 2.56, 41.02], [4.15, 0.38, 41.02], [4.51, 16.53, 39.67], [2.06, 3.39, 39.67], [1.31, 16.23, 39.68], [3.76, 3.69, 39.67], [4.15, 0.38, 38.33], [1.7, 2.57, 38.33], [2.05, 0.55, 38.16], [4.49, 2.42, 38.12], [4.49, 16.55, 36.53], [2.04, 3.37, 36.46], [1.7, 16.73, 36.34], [4.16, 3.18, 36.23], [4.52, 2.36, 34.88], [2.05, 0.5, 34.96], [1.33, 2.04, 34.89], [3.76, 0.81, 34.91], [4.19, 3.14, 33.52], [1.65, 16.56, 33.69], [2.14, 3.33, 33.45], [4.52, 16.32, 33.67], [4.54, 13.7, 50.7], [2.09, 11.88, 50.7], [1.7, 13.87, 50.62], [4.15, 11.71, 50.62], [4.51, 10.89, 49.27], [2.06, 14.69, 49.27], [1.32, 10.58, 49.26], [3.77, 15.0, 49.26], [4.16, 11.68, 47.89], [1.71, 13.9, 47.89], [2.03, 11.84, 47.67], [4.48, 13.73, 47.67], [4.48, 10.91, 46.02], [2.03, 14.67, 46.02], [1.71, 11.05, 45.8], [4.15, 14.53, 45.8], [4.51, 13.71, 44.46], [2.06, 11.87, 44.46], [1.31, 13.41, 44.46], [3.76, 12.17, 44.46], [4.15, 14.52, 43.11], [1.7, 11.05, 43.11], [2.03, 14.67, 42.89], [4.48, 10.91, 42.9], [4.48, 13.73, 41.23], [2.03, 11.84, 41.24], [1.71, 13.88, 41.02], [4.15, 11.7, 41.02], [4.51, 10.88, 39.67], [2.06, 14.7, 39.67], [1.31, 10.58, 39.68], [3.76, 15.0, 39.67], [4.15, 11.7, 38.33], [1.7, 13.88, 38.33], [2.03, 11.84, 38.12], [4.49, 13.72, 38.11], [4.48, 10.83, 36.51], [2.02, 14.68, 36.44], [1.68, 11.01, 36.28], [4.13, 14.52, 36.24], [4.47, 13.65, 34.91], [2.02, 11.84, 34.93], [1.28, 13.37, 34.94], [3.74, 12.11, 34.97], [4.05, 14.37, 33.53], [1.67, 11.08, 33.56], [1.92, 14.52, 33.25], [4.53, 10.78, 33.58]], "relaxed_positions_A": [[2.45, 1.42, 6.9], [0.0, 0.0, 8.39], [4.9, 2.83, 8.32], [2.44, 1.41, 9.83], [4.89, 2.83, 11.22], [0.0, 0.0, 12.7], [2.45, 1.41, 12.7], [0.0, 2.83, 14.17], [2.45, 1.41, 15.59], [0.0, 0.0, 17.06], [0.0, 2.83, 17.06], [2.45, 1.41, 18.54], [0.0, 2.83, 19.96], [0.0, 0.0, 21.43], [2.45, 1.41, 21.43], [0.0, 2.83, 22.9], [2.45, 1.41, 24.33], [0.0, 0.0, 25.8], [0.0, 2.83, 25.8], [2.4, 1.51, 27.03], [4.79, 2.88, 28.54], [0.1, 16.92, 29.68], [2.45, 1.6, 29.69], [4.58, 2.64, 31.32], [0.0, 5.66, 6.9], [2.45, 4.24, 8.39], [2.45, 7.07, 8.32], [4.89, 5.65, 9.83], [2.44, 7.07, 11.22], [2.45, 4.24, 12.7], [4.9, 5.66, 12.7], [2.45, 7.07, 14.17], [4.9, 5.66, 15.59], [2.45, 4.24, 17.06], [2.45, 7.07, 17.06], [4.9, 5.66, 18.54], [2.45, 7.07, 19.96], [2.45, 4.24, 21.43], [4.9, 5.66, 21.43], [2.45, 7.07, 22.9], [4.9, 5.66, 24.33], [2.45, 4.24, 25.8], [2.45, 7.07, 25.8], [4.85, 5.74, 27.36], [2.46, 7.14, 28.72], [2.21, 4.25, 29.87], [4.61, 5.47, 30.34], [2.11, 6.51, 31.56], [2.45, 9.9, 6.9], [0.0, 8.49, 8.39], [4.9, 11.31, 8.32], [2.44, 9.9, 9.83], [4.89, 11.31, 11.22], [0.0, 8.49, 12.7], [2.45, 9.9, 12.7], [0.0, 11.31, 14.17], [2.45, 9.9, 15.59], [0.0, 8.49, 17.06], [0.0, 11.31, 17.06], [2.45, 9.9, 18.54], [0.0, 11.31, 19.96], [0.0, 8.49, 21.43], [2.45, 9.9, 21.43], [0.0, 11.31, 22.9], [2.45, 9.9, 24.33], [0.0, 8.49, 25.8], [0.0, 11.31, 25.8], [2.28, 9.94, 27.33], [4.65, 10.55, 29.14], [4.57, 8.26, 31.14], [2.14, 9.36, 30.31], [1.84, 11.8, 31.34], [0.0, 14.15, 6.9], [2.45, 12.73, 8.39], [2.45, 15.56, 8.32], [4.89, 14.14, 9.83], [2.44, 15.56, 11.22], [2.45, 12.73, 12.7], [4.9, 14.14, 12.7], [2.45, 15.56, 14.17], [4.9, 14.14, 15.59], [2.45, 12.73, 17.06], [2.45, 15.56, 17.06], [4.9, 14.14, 18.54], [2.45, 15.56, 19.96], [2.45, 12.73, 21.43], [4.9, 14.14, 21.43], [2.45, 15.56, 22.9], [4.9, 14.14, 24.33], [2.45, 12.73, 25.8], [2.45, 15.56, 25.8], [0.32, 13.74, 27.66], [2.61, 15.8, 28.48], [4.08, 13.87, 31.31], [1.56, 14.4, 30.5], [2.23, 16.88, 31.6], [4.54, 8.04, 50.73], [2.09, 6.22, 50.73], [1.71, 8.22, 50.65], [4.16, 6.05, 50.65], [4.51, 5.24, 49.3], [2.06, 9.03, 49.3], [1.32, 4.92, 49.29], [3.77, 9.35, 49.28], [4.16, 6.02, 47.92], [1.71, 8.24, 47.92], [2.03, 6.19, 47.7], [4.48, 8.07, 47.7], [4.48, 5.25, 46.05], [2.03, 9.01, 46.05], [1.71, 5.39, 45.83], [4.16, 8.87, 45.83], [4.51, 8.05, 44.49], [2.06, 6.21, 44.49], [1.32, 7.75, 44.49], [3.77, 6.51, 44.49], [4.16, 8.87, 43.14], [1.71, 5.4, 43.14], [2.04, 9.01, 42.92], [4.48, 5.25, 42.93], [4.48, 8.08, 41.26], [2.03, 6.19, 41.27], [1.71, 8.22, 41.05], [4.16, 6.04, 41.05], [4.51, 5.22, 39.7], [2.06, 9.04, 39.7], [1.32, 4.92, 39.71], [3.77, 9.34, 39.7], [4.16, 6.04, 38.36], [1.71, 8.22, 38.36], [2.05, 6.19, 38.14], [4.49, 8.06, 38.13], [4.5, 5.26, 36.42], [2.03, 8.95, 36.41], [1.74, 5.44, 36.24], [4.18, 8.78, 36.2], [4.54, 8.0, 34.8], [2.1, 6.18, 34.83], [1.36, 7.73, 34.76], [3.81, 6.46, 34.79], [4.16, 8.82, 33.47], [1.74, 5.32, 33.52], [2.11, 9.11, 33.16], [4.57, 5.18, 33.16], [4.54, 2.39, 50.73], [2.09, 0.57, 50.73], [1.71, 2.56, 50.65], [4.16, 0.39, 50.65], [4.51, 16.55, 49.3], [2.06, 3.37, 49.3], [1.32, 16.23, 49.29], [3.77, 3.69, 49.28], [4.16, 0.37, 47.92], [1.71, 2.58, 47.92], [2.03, 0.53, 47.7], [4.48, 2.42, 47.7], [4.48, 16.56, 46.05], [2.03, 3.36, 46.05], [1.71, 16.71, 45.83], [4.16, 3.21, 45.83], [4.51, 2.39, 44.49], [2.06, 0.56, 44.49], [1.32, 2.09, 44.49], [3.77, 0.86, 44.49], [4.16, 3.21, 43.14], [1.71, 16.71, 43.14], [2.04, 3.36, 42.92], [4.48, 16.56, 42.93], [4.48, 2.42, 41.26], [2.03, 0.53, 41.27], [1.71, 2.56, 41.05], [4.16, 0.38, 41.05], [4.51, 16.53, 39.7], [2.06, 3.39, 39.7], [1.32, 16.23, 39.71], [3.77, 3.69, 39.7], [4.16, 0.38, 38.36], [1.71, 2.57, 38.36], [2.05, 0.55, 38.19], [4.5, 2.42, 38.14], [4.5, 16.54, 36.56], [2.04, 3.38, 36.49], [1.7, 16.73, 36.36], [4.16, 3.18, 36.25], [4.53, 2.36, 34.9], [2.06, 0.51, 34.98], [1.34, 2.05, 34.92], [3.77, 0.81, 34.95], [4.19, 3.13, 33.53], [1.66, 16.57, 33.71], [2.13, 3.35, 33.49], [4.53, 16.33, 33.7], [4.54, 13.7, 50.73], [2.09, 11.88, 50.73], [1.71, 13.87, 50.65], [4.16, 11.71, 50.65], [4.51, 10.89, 49.3], [2.06, 14.68, 49.3], [1.32, 10.57, 49.29], [3.77, 15.0, 49.28], [4.16, 11.68, 47.92], [1.71, 13.9, 47.92], [2.03, 11.84, 47.7], [4.48, 13.73, 47.7], [4.48, 10.9, 46.05], [2.03, 14.67, 46.05], [1.71, 11.05, 45.83], [4.16, 14.53, 45.83], [4.51, 13.71, 44.49], [2.06, 11.87, 44.49], [1.32, 13.41, 44.49], [3.77, 12.17, 44.49], [4.16, 14.52, 43.14], [1.71, 11.05, 43.14], [2.04, 14.67, 42.92], [4.48, 10.91, 42.93], [4.48, 13.73, 41.26], [2.03, 11.84, 41.27], [1.71, 13.88, 41.05], [4.16, 11.7, 41.05], [4.51, 10.88, 39.7], [2.06, 14.7, 39.7], [1.32, 10.58, 39.71], [3.77, 15.0, 39.7], [4.16, 11.69, 38.36], [1.71, 13.88, 38.36], [2.04, 11.84, 38.15], [4.49, 13.72, 38.14], [4.48, 10.83, 36.53], [2.02, 14.68, 36.47], [1.68, 11.01, 36.29], [4.14, 14.52, 36.26], [4.48, 13.65, 34.93], [2.04, 11.84, 34.95], [1.29, 13.37, 34.96], [3.75, 12.11, 35.0], [4.07, 14.37, 33.55], [1.69, 11.09, 33.57], [1.93, 14.52, 33.28], [4.53, 10.8, 33.57]], "largest_force_eV_per_A": 0.069}, "notes_on_the_results": {"warnings": ["The joined cell has rearranged, moving an atom of Na in Na₃P by 2.3 Å, and another search could end elsewhere."]}, "run_times": ["structure search with the learned potential PET-MAD and D3 (240 atoms): 787 s on 16 vCPUs (Intel Xeon).", "r²SCAN+rVV10 potentials and edges of a bulk crystal in our DFT code, 2 runs (8 to 12 atoms): 14 to 24 s each on 16 vCPUs (Intel Xeon).", "HSE06 band edges of a bulk crystal in our DFT code, 2 runs (8 to 12 atoms): 6 to 14 s each on 16 vCPUs (AMD EPYC).", "r²SCAN+rVV10 relaxation of a slab in our DFT code, 3 runs (96 to 240 atoms): 115 to 428 s each on 16 vCPUs (AMD EPYC).", "r²SCAN+rVV10 single point of a slab in our DFT code, 3 runs (96 to 240 atoms): 43 to 235 s each on 16 vCPUs (AMD EPYC)."]}